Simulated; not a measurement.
{"formula": "LiY(CO3)2", "space_group": "C2/c", "property": "effective masses", "method": {"name": "r²SCAN without spin–orbit coupling or phonons, as the bare bands' conductivity masses, averaged over each edge's carriers at 300 K", "program": "The DFT code and BoltzTraP2 26.3.1", "known_error": "In our tests against HSE06 with spin–orbit coupling, r²SCAN's mean masses were 8% off for the electrons of 12 semiconductors and 13% off for the holes of nine, which were mostly too light."}, "notes": ["A carrier's mass is the harmonic mean over directions.", "The distance to the next band is the least at one k-point, among the states within 0.1 eV of the edge.", "Coordinates of k are in the reciprocal axes of the conventional cell.", "The remaining notes are on the crystal's structure and ground state.", "The gap in r²SCAN is typically 20 to 30% too narrow, by our tests."], "structure": {"cell": {"a": 9.701, "b": 7.593, "c": 6.697, "beta": 123.93}, "sites": [["Li", "4e", 0, 0.2461, 0.25], ["Y", "4e", 0, 0.8045, 0.25], ["C", "8f", 0.2288, 0.449, 0.6296], ["O", "8f", 0.1184, 0.3306, 0.5627], ["O", "8f", 0.1193, 0.0746, 0.1902], ["O", "8f", 0.1987, 0.4049, 0.0182]], "relaxed_in": "r²SCAN", "starting_structure": "a guess, made by putting other elements into another crystal's structure, and relaxing or resizing it with learned potentials"}, "values": {"electron_mass_mₑ": 2.0, "electron_masses_by_direction_mₑ": {"at 8° from the normal to the ab plane": 1.3, "along b": 1.9, "at 8° from a": 5.6}, "electron_density_of_states_mass_mₑ": 3.3, "effective_density_of_conduction_states_at_300_K_per_cm3": 1.5e+20, "conduction_bottom_at": "near k = (0.28, 0, −0.12)", "distance_to_the_next_conduction_band_eV": 0.2, "hole_mass_mₑ": 2.8, "hole_masses_by_direction_mₑ": {"along a": 1.5, "along b": 4.9, "normal to the ab plane": 5.4}, "hole_density_of_states_mass_mₑ": 3.1, "effective_density_of_valence_states_at_300_K_per_cm3": 1.4e+20, "valence_top_at": "zone-boundary point k = (1, 0, 0)", "distance_to_the_next_valence_band_eV": 0.18}, "ground_state": {"method": "r²SCAN", "program": "dft", "energy_above_hull_meV_per_atom": 0, "magnetic_order": "none"}, "run_times": {"this_property": ["r²SCAN single point with band energies, 5 runs (20 atoms, 48 k-points): from 10 s to 15 s (both of those: bands at 320 k-points) on 16 vCPUs, summing to 62 s.", "r²SCAN single point with band energies (20 atoms, 48 k-points, bands at 1 k-point): 7 s on 4 vCPUs (Intel Xeon).", "BoltzTraP2, band interpolation and Boltzmann transport (20 atoms, 5 bands, 590 irreducible k-points): 7 s on 4 vCPUs (Intel Xeon).", "Together these used 17 vCPU-minutes."]}}